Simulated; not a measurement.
{"series": "Pairs of Sc on a site of Hf with a defect on a site of Hf in polar Hf0.5Zr0.5O2 with its cations ordered, at the charge -1", "what_changes": "the partner", "about": "These values are gathered from the members' own records, and the series may have further members that aren't given here. A pair of members is compared in the methods that have both. The methods disagree on it if two put it in opposite orders, each by more than any stated margin, and it's otherwise too close to tell if one is within that margin. Signs are counted likewise. A percentage is null where the mean size is within the margin. Agreement between methods doesn't show that they're right.", "quantities": [{"quantity": "the relaxation volume with the Fermi level tied to the valence band's edge, in Å³", "methods_and_checks": ["Plane-wave PAW DFT, from supercells' stresses, with each method on its own lattice. Against measurements, and as a share of their mean size, HSE06 missed the volumes of 12 dopants in Si, Ge, GaAs and diamond by 20% on average, the pressure shifts of 16 levels in Si, Ge, GaAs and InP by 19%, and the traceless dipoles of 6 defects in Si and diamond by 26%, with every clear sign right. Most of those levels' shifts are largely the band's own. No other host was checked, and so no oxide or nitride."], "members": [{"member": "Mg on a site of Hf", "HSE06": 3.2, "DD-r²SCAN": 3.2, "r²SCAN": 3.3}, {"member": "Sr on a site of Hf", "HSE06": 14.0, "DD-r²SCAN": 13.7, "r²SCAN": 14.1}, {"member": "Ta on a site of Hf", "HSE06": -0.8, "DD-r²SCAN": -0.4, "r²SCAN": -0.6}, {"member": "W on a site of Hf", "HSE06": -1.9, "DD-r²SCAN": -1.5, "r²SCAN": -1.5}], "agreement": {"margin": 0.7, "all methods": {"on_each_member's_sign": {"agree": 3, "disagree": 0, "too_close_to_tell": 1}, "on_each_pair's_order": {"agree": 6, "disagree": 0}}, "DD-r²SCAN against HSE06": {"on_each_member's_sign": {"agree": 3, "disagree": 0, "too_close_to_tell": 1}, "on_each_pair's_order": {"agree": 6, "disagree": 0}, "mean_difference": 0.125, "mean_absolute_difference_as_percent_of_the_mean_size": 5.5, "mean_absolute_difference_in_changes_between_members_as_percent_of_their_mean_size": 4.8}, "r²SCAN against HSE06": {"on_each_member's_sign": {"agree": 3, "disagree": 0, "too_close_to_tell": 1}, "on_each_pair's_order": {"agree": 6, "disagree": 0}, "mean_difference": 0.2, "mean_absolute_difference_as_percent_of_the_mean_size": 4.0, "mean_absolute_difference_in_changes_between_members_as_percent_of_their_mean_size": 1.9}}}]}